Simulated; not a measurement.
{"series": "Adsorption of O2 on H-ended (100) faces", "what_changes": "the semiconductor", "about": "These values are gathered from the members' own records, and the series may have further members that aren't given here. A pair of members is compared in the methods that have both. The methods disagree on it if two put it in opposite orders, each by more than any stated margin, and it's otherwise too close to tell if one is within that margin. Signs are counted likewise. A percentage is null where the mean size is within the margin. Agreement between methods doesn't show that they're right.", "quantities": [{"quantity": "adsorption energy, in eV", "methods_and_checks": ["Plane-wave PAW DFT, with one adsorbate in a periodic slab's cell. A learned potential proposed the poses, r²SCAN+rVV10 relaxed the best, and the other functionals took its lowest structure, which they relaxed again on metals and left as it was elsewhere, so another form may be lower in them. Each value is for the lowest structure found in which the adsorbate stays whole, counted from the clean slab and the free adsorbate, and is negative for binding. A member that reacted in every start, or in effect in its lowest structure, is missing. Reactions weren't searched for and no barrier was calculated, so a member with no remark on a lower product may be only metastable too. Members can also differ in their cell, as each one's coverage shows, and unlike surfaces in their slab's thickness and in how fully they're ended."], "members": [{"member": "diamond(100)-(2×1), with one H on each dimer atom", "note": "1.0 per nm²; no bond to the surface; its class is unchecked against measurements", "r²SCAN+rVV10": -0.11, "rev-vdW-DF2": -0.09, "RPBE-D3": -0.1, "HSE06-D3": -0.08, "ωB97M-V": -0.11}, {"member": "GaAs(100)-(2×2), ending in As dimers with one H each", "note": "0.8 per nm²; O bonded to the surface's Ga at 1.91 Å, with 2 As–Ga bonds of the slab opened, reaching below the outermost atoms; its class is unchecked against measurements", "r²SCAN+rVV10": -1.2, "rev-vdW-DF2": -1.32, "RPBE-D3": -0.92, "HSE06-D3": -0.9, "ωB97M-V": -1.4}, {"member": "InP(100)-(2×2), ending in P dimers with one H each", "note": "0.7 per nm²; O bonded to the surface's P at 1.66 Å, with 1 In–P bond of the slab opened, reaching below the outermost atoms; its class is unchecked against measurements", "r²SCAN+rVV10": -1.44, "rev-vdW-DF2": -1.51, "RPBE-D3": -1.07, "HSE06-D3": -1.14, "ωB97M-V": -1.57}], "agreement": {"margin": 0.05, "all methods": {"on_each_member's_sign": {"agree": 3, "disagree": 0}, "on_each_pair's_order": {"agree": 3, "disagree": 0}}, "rev-vdW-DF2 against r²SCAN+rVV10": {"on_each_member's_sign": {"agree": 3, "disagree": 0}, "on_each_pair's_order": {"agree": 3, "disagree": 0}, "mean_difference": -0.0567, "mean_absolute_difference_as_percent_of_the_mean_size": 7.6, "mean_absolute_difference_in_changes_between_members_as_percent_of_their_mean_size": 10.5}, "RPBE-D3 against r²SCAN+rVV10": {"on_each_member's_sign": {"agree": 3, "disagree": 0}, "on_each_pair's_order": {"agree": 3, "disagree": 0}, "mean_difference": 0.22, "mean_absolute_difference_as_percent_of_the_mean_size": 24.0, "mean_absolute_difference_in_changes_between_members_as_percent_of_their_mean_size": 27.1}, "HSE06-D3 against r²SCAN+rVV10": {"on_each_member's_sign": {"agree": 3, "disagree": 0}, "on_each_pair's_order": {"agree": 3, "disagree": 0}, "mean_difference": 0.21, "mean_absolute_difference_as_percent_of_the_mean_size": 22.9, "mean_absolute_difference_in_changes_between_members_as_percent_of_their_mean_size": 20.3}, "ωB97M-V against r²SCAN+rVV10": {"on_each_member's_sign": {"agree": 3, "disagree": 0}, "on_each_pair's_order": {"agree": 3, "disagree": 0}, "mean_difference": -0.11, "mean_absolute_difference_as_percent_of_the_mean_size": 12.0, "mean_absolute_difference_in_changes_between_members_as_percent_of_their_mean_size": 15.0}}}]}